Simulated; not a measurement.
{"material": "I-4 ZnGa₂S₄(100) on P2₁/m ZrS₃(001)", "family": "junctions of semiconductors and insulators", "design": {"substrate": "ZrS3", "film": "ZnGa2S4", "fit": 1}, "method": "One abrupt interface between two stoichiometric slabs in vacuum, at 0 K, with the film strained to the substrate. Indices are on the axes of each space group's standard setting. Each crystal was relaxed beforehand in r²SCAN+rVV10 in VASP. The learned potential PET-MAD ranked its faces and endings, and with D3 chose the arrangement, and but for magnetic metals and some other magnets set the film's thinning and inner displacements and each slab's far face, which DFT holds as they are. r²SCAN+rVV10 in our DFT code (PAW, 480 eV, dipole correction) relaxed up to 6 Å on each side of the interface, and the same atoms of each slab alone, for up to three pairs of endings. The values are those of the pair with the highest work of separation less the cost of its two cuts, which is the potential's less what the bare slabs gain in DFT. Band edges are those of the unstrained bulk crystals in HSE06, plus any spin–orbit shift from r²SCAN in VASP, lined up by the atoms' potentials in each slab's middle, and followed to the interface along any field there.", "check_against_measurements": {"summary": "The valence offsets were compared with published measurements on 103 pairs, whatever face was measured, and the conduction offsets on 40, many of them derived from measured gaps. They were 0.91 and 0.93 eV off (root mean square). Half of the valence offsets were within 0.38 eV, but 19 missed by over 1 eV, and the worst by 3.9 eV. Sorted afterwards, those with a face that is said to be made neutral by a partly filled plane, or with a warning of a field, did no better than predicting no change, and those with a gap of over 6 eV were about 1.2 eV off. The work and the dipole are unchecked. About a fifth of the library was added after this comparison: most of its magnets, ordered alloys and semimetals, every crystal of over 24 atoms, and those with Pr, Nd or a noble gas.", "properties": {"valence offset": {"bar": "missed, with a mean error in a change of 0.92 eV, against a bar of 0.35 and 1.76 for predicting no change", "least_change_taken_as_resolved": "0.95 eV"}, "conduction offset": {"bar": "missed, with a mean error in a change of 0.70 eV, against a bar of 0.35 and 1.42 for predicting no change", "least_change_taken_as_resolved": "0.95 eV"}}}, "known_limit": "Our DFT code often warns that a k-mesh, which is shifted off Γ, lacks the crystal's symmetry. For 107 bulk crystals with that warning, the HSE06 gaps were within 0.1 eV of VASP's. Its effect on the slabs is untested.", "warnings": ["Nothing tests how far the two crystals would react in time, or whether this interface could be grown. Other faces, endings or oxygen contents can give very different values."], "caution": "Some of these results are doubtful; see the notes after them.", "substrate": {"formula": "ZrS3", "space_group": "P2_1/m", "lattice_lengths_A": [5.143, 3.637, 9.022], "face": "(001)", "cells_in_the_ending": 1, "outer_planes_before_relaxing": "S₂, Zr at 1.6 Å, S at 2.5 Å", "on_the_relaxed_bare_face": "each element's outermost atom lies at a depth of 0.0 Å for S and 1.6 Å for Zr", "hse06_gap_eV": 1.97, "r2scan_rvv10_gap_without_spin_orbit_coupling_eV": 1.43, "spin_orbit_coupling_included": true, "bare_ionisation_energy_eV": 6.61, "bare_electron_affinity_eV": 4.64}, "film": {"formula": "ZnGa2S4", "space_group": "I-4", "lattice_lengths_A": [5.279, 5.279, 10.337], "face": "(100)", "cells_in_the_ending": 1, "outer_planes_before_relaxing": "S₂, ZnGa₂ at 1.4 Å, S₄ at 2.7 Å (the cut goes through a plane of S₄, and leaves it partly filled, with S₂)", "on_the_relaxed_bare_face": "each element's outermost atom lies at a depth of 0.0 Å for S, 1.2 Å for Ga and 1.7 Å for Zn", "note": "The lattice lengths are the unstrained crystal's, and the bare levels the strained film's.", "hse06_gap_eV": 3.57, "r2scan_rvv10_gap_without_spin_orbit_coupling_eV": 2.95, "spin_orbit_coupling_included": true, "bare_ionisation_energy_eV": 7.74, "bare_electron_affinity_eV": 4.16}, "fit": "2 cells of ZnGa₂S₄(100) on 6 of ZrS₃(001), with [001] along [100], in 112.2 Å² and 242 atoms; the film is strained by +3.3% and −0.5% in the plane and −1.3% along its normal", "values": {"valence_offset_eV": -1.14, "conduction_offset_eV": 0.47, "work_of_separation_J_per_m2": 0.15, "shortest_distance_across_A": 3.42, "interface_dipole_eV": -0.01, "alignment": "straddling (type I), with the lower conduction edge in ZrS₃ and the higher valence edge in ZrS₃"}, "standard_errors": {}, "definitions": {"valence_offset_eV": "The film's valence edge less the substrate's.", "conduction_offset_eV": "The film's conduction edge less the substrate's.", "work_of_separation_J_per_m2": "The energy to part the interface into two relaxed slabs, with the film still strained.", "shortest_distance_across_A": "The shortest distance between an atom of the substrate and one of the film.", "interface_dipole_eV": "How far joining raises the film's levels against the substrate's, from where a common vacuum level puts them."}, "search": ["the learned potential PET-MAD, with D3's dispersion, relaxed 32 placings, and has a work of separation of 0.15 J/m² for this one", "ZrS₃ ends, before relaxing and in one cell of its face, in S₂, Zr at 1.6 Å, S at 2.5 Å", "ZnGa₂S₄ ends, before relaxing and in one cell of its face, in S₂, ZnGa₂ at 1.4 Å, S₄ at 2.7 Å (the cut goes through a plane of S₄, and leaves it partly filled, with S₂)"], "other_endings": [], "bonding": "shortest distance across 3.42 Å (S–S, the film's atom first); contacts within 1.17 times their covalent radii and 0.7 Å of both atoms' shortest: none", "structure": {"cell_A": [[0.0, 10.286, 0.0], [-10.91, 0.0, 0.0], [0.0, 0.0, 60.48]], "symbols": "S S Zr S S Zr S S S S Zr S S Zr S S S S Zr S S Zr S S S S Zr S S Zr S S S S Zr S S Zr S S S S Zr S S Zr S S S S Zr S S Zr S S S S Zr S S Zr S S S S Zr S S Zr S S S S Zr S S Zr S S S S Zr S S Zr S S S S Zr S S Zr S S S S Zr S S Zr S S S S Zr S S Zr S S S S Zr S S Zr S S S S Zr S S Zr S S S S Zr S S Zr S S S S Zr S S Zr S S S S Zn Ga Ga S S S S Zn Ga Ga S S S S Zn Ga Ga S S S S Zn Ga Ga S S S S Zn Ga Ga S S S S Zn Ga Ga S S S S Zn Ga Ga S S S S Zn Ga Ga S S S S Zn Ga Ga S S S S Zn Ga Ga S S S S Zn Ga Ga S S S S Zn Ga Ga S S S S Zn Ga Ga S S S S Zn Ga Ga S S", "substrate_atoms": 144, "positions_from_the_learned_potential_A": [[-6.36, 5.06, 7.49], [-6.37, 1.98, 7.5], [-4.55, 0.95, 9.07], [-4.55, 3.52, 9.98], [-6.37, 0.94, 10.93], [-6.36, 3.52, 11.85], [-4.55, 2.47, 13.41], [-4.55, 4.54, 13.43], [-6.36, 1.09, 16.45], [-6.36, 3.15, 16.47], [-4.55, 2.11, 18.03], [-4.55, 4.68, 18.92], [-6.36, 2.11, 19.9], [-6.36, 4.68, 20.79], [-4.55, 3.64, 22.35], [-4.55, 0.56, 22.37], [-6.36, 2.25, 25.39], [-6.36, 4.31, 25.41], [-4.55, 3.27, 26.97], [-4.54, 0.7, 27.87], [-6.36, 3.27, 28.83], [-6.36, 0.7, 29.73], [-4.54, 4.82, 31.34], [-4.56, 1.74, 31.3], [-6.36, 10.2, 7.49], [-6.37, 7.12, 7.5], [-4.55, 6.09, 9.07], [-4.55, 8.66, 9.98], [-6.37, 6.08, 10.93], [-6.36, 8.66, 11.85], [-4.55, 7.62, 13.41], [-4.55, 9.68, 13.43], [-6.36, 6.23, 16.45], [-6.36, 8.29, 16.47], [-4.55, 7.25, 18.03], [-4.55, 9.82, 18.92], [-6.36, 7.25, 19.9], [-6.36, 9.82, 20.79], [-4.55, 8.78, 22.35], [-4.55, 5.7, 22.37], [-6.36, 7.39, 25.39], [-6.36, 9.46, 25.41], [-4.55, 8.42, 26.97], [-4.55, 5.84, 27.88], [-6.36, 8.41, 28.83], [-6.36, 5.85, 29.76], [-4.54, 9.96, 31.31], [-4.53, 6.89, 31.29], [-2.73, 5.06, 7.49], [-2.73, 1.98, 7.5], [-0.91, 0.95, 9.07], [-0.91, 3.52, 9.98], [-2.73, 0.94, 10.93], [-2.73, 3.52, 11.85], [-0.91, 2.47, 13.41], [-0.91, 4.54, 13.43], [-2.73, 1.09, 16.45], [-2.73, 3.15, 16.47], [-0.91, 2.11, 18.03], [-0.91, 4.68, 18.92], [-2.73, 2.11, 19.9], [-2.73, 4.68, 20.79], [-0.91, 3.64, 22.35], [-0.91, 0.56, 22.37], [-2.73, 2.25, 25.39], [-2.73, 4.31, 25.41], [-0.91, 3.27, 26.97], [-0.91, 0.7, 27.87], [-2.72, 3.27, 28.83], [-2.72, 0.7, 29.75], [-0.91, 4.81, 31.32], [-0.91, 1.72, 31.33], [-2.73, 10.2, 7.49], [-2.73, 7.12, 7.5], [-0.91, 6.09, 9.07], [-0.91, 8.66, 9.98], [-2.73, 6.08, 10.93], [-2.73, 8.66, 11.85], [-0.91, 7.62, 13.41], [-0.91, 9.68, 13.43], [-2.73, 6.23, 16.45], [-2.73, 8.29, 16.47], [-0.91, 7.25, 18.03], [-0.91, 9.82, 18.92], [-2.73, 7.25, 19.9], [-2.73, 9.82, 20.79], [-0.91, 8.78, 22.35], [-0.91, 5.7, 22.37], [-2.73, 7.39, 25.39], [-2.73, 9.46, 25.41], [-0.91, 8.42, 26.97], [-0.9, 5.84, 27.88], [-2.72, 8.41, 28.83], [-2.72, 5.84, 29.74], [-0.91, 9.95, 31.3], [-0.92, 6.87, 31.3], [-10.0, 5.06, 7.49], [-10.01, 1.98, 7.5], [-8.18, 0.95, 9.07], [-8.18, 3.52, 9.98], [-10.0, 0.94, 10.93], [-10.0, 3.52, 11.85], [-8.18, 2.47, 13.41], [-8.18, 4.54, 13.43], [-10.0, 1.09, 16.45], [-10.0, 3.15, 16.47], [-8.18, 2.11, 18.03], [-8.18, 4.68, 18.92], [-10.0, 2.11, 19.9], [-10.0, 4.68, 20.79], [-8.18, 3.64, 22.35], [-8.18, 0.56, 22.37], [-10.0, 2.25, 25.39], [-10.0, 4.31, 25.41], [-8.18, 3.27, 26.97], [-8.18, 0.7, 27.87], [-10.0, 3.27, 28.83], [-10.0, 0.7, 29.74], [-8.18, 4.81, 31.33], [-8.17, 1.73, 31.29], [-10.0, 10.2, 7.49], [-10.01, 7.12, 7.5], [-8.18, 6.09, 9.07], [-8.18, 8.66, 9.98], [-10.0, 6.08, 10.93], [-10.0, 8.66, 11.85], [-8.18, 7.62, 13.41], [-8.18, 9.68, 13.43], [-10.0, 6.23, 16.45], [-10.0, 8.29, 16.47], [-8.18, 7.25, 18.03], [-8.18, 9.82, 18.92], [-10.0, 7.25, 19.9], [-10.0, 9.82, 20.79], [-8.18, 8.78, 22.35], [-8.18, 5.7, 22.37], [-10.0, 7.39, 25.39], [-10.0, 9.46, 25.41], [-8.18, 8.42, 26.97], [-8.18, 5.85, 27.89], [-10.0, 8.41, 28.83], [-10.0, 5.85, 29.76], [-8.18, 9.95, 31.28], [-8.18, 6.87, 31.34], [-8.49, 8.22, 52.99], [-0.26, 0.6, 52.88], [-1.94, 7.43, 51.26], [-1.3, 1.4, 51.16], [-9.78, 9.5, 51.77], [-0.29, 3.21, 50.27], [-8.49, 5.65, 50.23], [-8.53, 0.52, 50.21], [-0.17, 8.36, 50.18], [-9.79, 1.93, 48.86], [-9.84, 6.96, 48.9], [-1.65, 4.44, 48.89], [-8.47, 8.32, 47.65], [-0.3, 0.53, 47.61], [-0.23, 5.65, 47.57], [-8.43, 3.22, 47.51], [-1.63, 7.02, 46.29], [-1.63, 1.83, 46.29], [-9.81, 9.57, 46.29], [-0.28, 3.19, 45.05], [-8.49, 5.65, 45.0], [-8.41, 0.51, 44.97], [-0.26, 8.34, 44.93], [-9.81, 1.87, 43.68], [-9.81, 6.97, 43.68], [-1.63, 4.43, 43.68], [-8.46, 8.34, 42.44], [-0.3, 0.51, 42.4], [-0.23, 5.65, 42.36], [-8.44, 3.2, 42.32], [-1.63, 7.02, 41.08], [-1.63, 1.83, 41.08], [-9.81, 9.57, 41.08], [-0.28, 3.22, 39.86], [-8.48, 5.64, 39.8], [-8.42, 0.53, 39.75], [-0.25, 8.32, 39.71], [-9.83, 1.94, 38.51], [-9.79, 6.95, 38.48], [-1.61, 4.44, 38.47], [-8.53, 8.35, 37.22], [-0.2, 0.51, 37.19], [-0.22, 5.65, 37.13], [-8.43, 3.23, 37.1], [-6.79, 7.42, 36.09], [-7.4, 1.42, 36.24], [-9.84, 9.5, 35.65], [-8.49, 0.64, 34.55], [-0.17, 8.21, 34.4], [-3.03, 8.22, 52.99], [-5.71, 0.6, 52.88], [-7.4, 7.43, 51.26], [-6.75, 1.4, 51.16], [-4.32, 9.5, 51.77], [-5.74, 3.21, 50.27], [-3.04, 5.65, 50.23], [-3.08, 0.52, 50.21], [-5.63, 8.36, 50.18], [-4.34, 1.93, 48.86], [-4.38, 6.96, 48.9], [-7.1, 4.44, 48.89], [-3.01, 8.32, 47.65], [-5.75, 0.53, 47.61], [-5.69, 5.65, 47.57], [-2.98, 3.22, 47.51], [-7.08, 7.02, 46.29], [-7.08, 1.83, 46.29], [-4.36, 9.57, 46.29], [-5.73, 3.19, 45.05], [-3.03, 5.65, 45.0], [-2.95, 0.51, 44.97], [-5.71, 8.34, 44.93], [-4.36, 1.87, 43.68], [-4.36, 6.97, 43.68], [-7.08, 4.43, 43.68], [-3.0, 8.34, 42.44], [-5.76, 0.51, 42.4], [-5.68, 5.65, 42.36], [-2.98, 3.2, 42.32], [-7.08, 7.02, 41.08], [-7.08, 1.83, 41.08], [-4.36, 9.57, 41.08], [-5.73, 3.22, 39.86], [-3.02, 5.65, 39.78], [-2.96, 0.52, 39.75], [-5.7, 8.32, 39.71], [-4.36, 1.94, 38.51], [-4.33, 6.96, 38.46], [-7.06, 4.45, 38.48], [-3.1, 8.34, 37.14], [-5.62, 0.52, 37.16], [-5.68, 5.65, 37.12], [-2.97, 3.21, 37.07], [-1.32, 7.41, 36.09], [-1.95, 1.4, 36.19], [-4.41, 9.5, 35.56], [-2.99, 0.6, 34.47], [-5.74, 8.26, 34.36]], "relaxed_positions_A": [[-6.36, 5.06, 7.49], [-6.37, 1.98, 7.5], [-4.55, 0.95, 9.07], [-4.55, 3.52, 9.98], [-6.37, 0.94, 10.93], [-6.36, 3.52, 11.85], [-4.55, 2.47, 13.41], [-4.55, 4.54, 13.43], [-6.36, 1.09, 16.45], [-6.36, 3.15, 16.47], [-4.55, 2.11, 18.03], [-4.55, 4.68, 18.92], [-6.36, 2.11, 19.9], [-6.36, 4.68, 20.79], [-4.55, 3.64, 22.35], [-4.55, 0.56, 22.37], [-6.36, 2.25, 25.39], [-6.36, 4.31, 25.41], [-4.55, 3.27, 26.97], [-4.54, 0.7, 27.87], [-6.36, 3.27, 28.84], [-6.36, 0.7, 29.73], [-4.54, 4.83, 31.34], [-4.55, 1.75, 31.3], [-6.36, 10.2, 7.49], [-6.37, 7.12, 7.5], [-4.55, 6.09, 9.07], [-4.55, 8.66, 9.98], [-6.37, 6.08, 10.93], [-6.36, 8.66, 11.85], [-4.55, 7.62, 13.41], [-4.55, 9.68, 13.43], [-6.36, 6.23, 16.45], [-6.36, 8.29, 16.47], [-4.55, 7.25, 18.03], [-4.55, 9.82, 18.92], [-6.36, 7.25, 19.9], [-6.36, 9.82, 20.79], [-4.55, 8.78, 22.35], [-4.55, 5.7, 22.37], [-6.36, 7.39, 25.39], [-6.36, 9.46, 25.41], [-4.55, 8.42, 26.97], [-4.55, 5.84, 27.87], [-6.36, 8.41, 28.84], [-6.36, 5.84, 29.75], [-4.54, 9.96, 31.32], [-4.53, 6.9, 31.28], [-2.73, 5.06, 7.49], [-2.73, 1.98, 7.5], [-0.91, 0.95, 9.07], [-0.91, 3.52, 9.98], [-2.73, 0.94, 10.93], [-2.73, 3.52, 11.85], [-0.91, 2.47, 13.41], [-0.91, 4.54, 13.43], [-2.73, 1.09, 16.45], [-2.73, 3.15, 16.47], [-0.91, 2.11, 18.03], [-0.91, 4.68, 18.92], [-2.73, 2.11, 19.9], [-2.73, 4.68, 20.79], [-0.91, 3.64, 22.35], [-0.91, 0.56, 22.37], [-2.73, 2.25, 25.39], [-2.73, 4.31, 25.41], [-0.91, 3.27, 26.97], [-0.91, 0.71, 27.87], [-2.73, 3.27, 28.84], [-2.73, 0.71, 29.74], [-0.91, 4.81, 31.33], [-0.91, 1.73, 31.33], [-2.73, 10.2, 7.49], [-2.73, 7.12, 7.5], [-0.91, 6.09, 9.07], [-0.91, 8.66, 9.98], [-2.73, 6.08, 10.93], [-2.73, 8.66, 11.85], [-0.91, 7.62, 13.41], [-0.91, 9.68, 13.43], [-2.73, 6.23, 16.45], [-2.73, 8.29, 16.47], [-0.91, 7.25, 18.03], [-0.91, 9.82, 18.92], [-2.73, 7.25, 19.9], [-2.73, 9.82, 20.79], [-0.91, 8.78, 22.35], [-0.91, 5.7, 22.37], [-2.73, 7.39, 25.39], [-2.73, 9.46, 25.41], [-0.91, 8.42, 26.97], [-0.9, 5.84, 27.87], [-2.73, 8.42, 28.84], [-2.73, 5.84, 29.73], [-0.91, 9.94, 31.29], [-0.92, 6.88, 31.29], [-10.0, 5.06, 7.49], [-10.01, 1.98, 7.5], [-8.18, 0.95, 9.07], [-8.18, 3.52, 9.98], [-10.0, 0.94, 10.93], [-10.0, 3.52, 11.85], [-8.18, 2.47, 13.41], [-8.18, 4.54, 13.43], [-10.0, 1.09, 16.45], [-10.0, 3.15, 16.47], [-8.18, 2.11, 18.03], [-8.18, 4.68, 18.92], [-10.0, 2.11, 19.9], [-10.0, 4.68, 20.79], [-8.18, 3.64, 22.35], [-8.18, 0.56, 22.37], [-10.0, 2.25, 25.39], [-10.0, 4.31, 25.41], [-8.18, 3.27, 26.97], [-8.18, 0.7, 27.86], [-10.0, 3.28, 28.84], [-10.0, 0.71, 29.73], [-8.18, 4.81, 31.32], [-8.17, 1.73, 31.29], [-10.0, 10.2, 7.49], [-10.01, 7.12, 7.5], [-8.18, 6.09, 9.07], [-8.18, 8.66, 9.98], [-10.0, 6.08, 10.93], [-10.0, 8.66, 11.85], [-8.18, 7.62, 13.41], [-8.18, 9.68, 13.43], [-10.0, 6.23, 16.45], [-10.0, 8.29, 16.47], [-8.18, 7.25, 18.03], [-8.18, 9.82, 18.92], [-10.0, 7.25, 19.9], [-10.0, 9.82, 20.79], [-8.18, 8.78, 22.35], [-8.18, 5.7, 22.37], [-10.0, 7.39, 25.39], [-10.0, 9.46, 25.41], [-8.18, 8.42, 26.97], [-8.18, 5.85, 27.88], [-10.0, 8.42, 28.84], [-10.0, 5.85, 29.75], [-8.19, 9.95, 31.28], [-8.18, 6.88, 31.33], [-8.49, 8.23, 52.98], [-0.26, 0.6, 52.88], [-1.94, 7.43, 51.26], [-1.3, 1.4, 51.16], [-9.78, 9.5, 51.77], [-0.29, 3.22, 50.27], [-8.5, 5.65, 50.23], [-8.53, 0.52, 50.21], [-0.18, 8.36, 50.18], [-9.79, 1.94, 48.86], [-9.84, 6.96, 48.9], [-1.65, 4.45, 48.89], [-8.47, 8.32, 47.65], [-0.3, 0.53, 47.61], [-0.24, 5.65, 47.57], [-8.43, 3.22, 47.5], [-1.63, 7.02, 46.29], [-1.63, 1.84, 46.29], [-9.81, 9.57, 46.29], [-0.28, 3.2, 45.05], [-8.49, 5.65, 45.0], [-8.41, 0.51, 44.97], [-0.26, 8.34, 44.92], [-9.81, 1.88, 43.68], [-9.81, 6.98, 43.68], [-1.63, 4.43, 43.68], [-8.46, 8.34, 42.44], [-0.31, 0.51, 42.4], [-0.23, 5.65, 42.36], [-8.44, 3.2, 42.32], [-1.63, 7.02, 41.08], [-1.63, 1.84, 41.08], [-9.81, 9.57, 41.08], [-0.29, 3.23, 39.87], [-8.48, 5.64, 39.81], [-8.42, 0.53, 39.75], [-0.25, 8.32, 39.72], [-9.83, 1.95, 38.51], [-9.79, 6.95, 38.48], [-1.62, 4.44, 38.47], [-8.53, 8.35, 37.23], [-0.2, 0.52, 37.19], [-0.22, 5.64, 37.13], [-8.42, 3.23, 37.1], [-6.8, 7.44, 36.1], [-7.4, 1.41, 36.23], [-9.84, 9.5, 35.63], [-8.49, 0.63, 34.54], [-0.18, 8.2, 34.4], [-3.03, 8.23, 52.98], [-5.71, 0.6, 52.88], [-7.4, 7.43, 51.26], [-6.75, 1.4, 51.16], [-4.32, 9.5, 51.77], [-5.74, 3.22, 50.27], [-3.04, 5.65, 50.23], [-3.08, 0.52, 50.21], [-5.63, 8.36, 50.18], [-4.34, 1.94, 48.86], [-4.38, 6.96, 48.9], [-7.1, 4.45, 48.89], [-3.01, 8.32, 47.65], [-5.76, 0.53, 47.61], [-5.69, 5.65, 47.57], [-2.98, 3.22, 47.5], [-7.09, 7.02, 46.29], [-7.09, 1.84, 46.29], [-4.36, 9.57, 46.29], [-5.73, 3.2, 45.05], [-3.03, 5.65, 45.0], [-2.96, 0.51, 44.97], [-5.71, 8.34, 44.92], [-4.36, 1.88, 43.68], [-4.36, 6.98, 43.68], [-7.09, 4.43, 43.68], [-3.0, 8.34, 42.44], [-5.76, 0.51, 42.4], [-5.68, 5.65, 42.36], [-2.99, 3.2, 42.32], [-7.09, 7.02, 41.08], [-7.09, 1.84, 41.08], [-4.36, 9.57, 41.08], [-5.73, 3.22, 39.86], [-3.03, 5.65, 39.79], [-2.96, 0.53, 39.75], [-5.7, 8.32, 39.71], [-4.37, 1.94, 38.5], [-4.34, 6.96, 38.46], [-7.07, 4.45, 38.48], [-3.1, 8.34, 37.15], [-5.62, 0.53, 37.16], [-5.68, 5.65, 37.13], [-2.96, 3.21, 37.08], [-1.32, 7.43, 36.1], [-1.95, 1.39, 36.19], [-4.41, 9.5, 35.55], [-2.99, 0.58, 34.47], [-5.75, 8.26, 34.36]], "largest_force_eV_per_A": 0.017}, "notes_on_the_results": {"warnings": ["ZnGa₂S₄'s bare levels, and so the dipole, are those of its partly filled plane, and may be far from a real surface's. So may the line-up, where the crystals hardly bond."]}, "run_times": ["structure search with the learned potential PET-MAD and D3 (242 atoms): 349 s on 16 vCPUs (AMD EPYC).", "r²SCAN+rVV10 potentials and edges of a bulk crystal in our DFT code, 2 runs (7 to 8 atoms): 5 to 8 s each on 16 vCPUs (AMD EPYC).", "HSE06 band edges of a bulk crystal in our DFT code, 2 runs (7 to 8 atoms): 9 to 12 s each on 16 vCPUs (AMD EPYC).", "r²SCAN+rVV10 relaxation of a slab in our DFT code, 3 runs (98 to 242 atoms): 103 to 1,328 s each on 16 vCPUs (Intel Xeon).", "r²SCAN+rVV10 single point of a slab in our DFT code, 3 runs (98 to 242 atoms): 33 to 256 s each on 16 vCPUs (AMD EPYC, Intel Xeon)."]}